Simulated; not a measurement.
{"series": "Adsorption of B2H6 on H-ended (100) faces", "what_changes": "the semiconductor", "about": "These values are gathered from the members' own records, and the series may have further members that aren't given here. A pair of members is compared in the methods that have both. The methods disagree on it if two put it in opposite orders, each by more than any stated margin, and it's otherwise too close to tell if one is within that margin. Signs are counted likewise. A percentage is null where the mean size is within the margin. Agreement between methods doesn't show that they're right.", "quantities": [{"quantity": "adsorption energy, in eV", "methods_and_checks": ["Plane-wave PAW DFT, with one adsorbate in a periodic slab's cell. A learned potential proposed the poses, r²SCAN+rVV10 relaxed the best, and the other functionals took its lowest structure, which they relaxed again on metals and left as it was elsewhere, so another form may be lower in them. Each value is for the lowest structure found in which the adsorbate stays whole, counted from the clean slab and the free adsorbate, and is negative for binding. A member that reacted in every start, or in effect in its lowest structure, is missing. Reactions weren't searched for and no barrier was calculated, so a member with no remark on a lower product may be only metastable too. Members can also differ in their cell, as each one's coverage shows, and unlike surfaces in their slab's thickness and in how fully they're ended."], "members": [{"member": "Si(100)-(2×1), with one H on each dimer atom", "note": "0.8 per nm²; no bond to the surface; its class is unchecked against measurements", "r²SCAN+rVV10": -0.18, "rev-vdW-DF2": -0.2, "RPBE-D3": -0.19, "HSE06-D3": -0.26, "ωB97M-V": -0.26}, {"member": "Si₀.₅Ge₀.₅(100)-(2×1), with one H on each dimer atom", "note": "0.8 per nm²; no bond to the surface; its class is unchecked against measurements", "r²SCAN+rVV10": -0.2, "rev-vdW-DF2": -0.21, "RPBE-D3": -0.2, "HSE06-D3": -0.27, "ωB97M-V": -0.27}, {"member": "Ge(100)-(2×1), with one H on each dimer atom", "note": "0.8 per nm²; no bond to the surface; its class is unchecked against measurements", "r²SCAN+rVV10": -0.2, "rev-vdW-DF2": -0.2, "RPBE-D3": -0.2, "HSE06-D3": -0.28, "ωB97M-V": -0.27}], "agreement": {"margin": 0.05, "all methods": {"on_each_member's_sign": {"agree": 3, "disagree": 0}, "on_each_pair's_order": {"agree": 0, "disagree": 0, "too_close_to_tell": 3}}, "rev-vdW-DF2 against r²SCAN+rVV10": {"on_each_member's_sign": {"agree": 3, "disagree": 0}, "on_each_pair's_order": {"agree": 0, "disagree": 0, "too_close_to_tell": 3}, "mean_difference": -0.01, "mean_absolute_difference_as_percent_of_the_mean_size": 5.2, "mean_absolute_difference_in_changes_between_members_as_percent_of_their_mean_size": null}, "RPBE-D3 against r²SCAN+rVV10": {"on_each_member's_sign": {"agree": 3, "disagree": 0}, "on_each_pair's_order": {"agree": 0, "disagree": 0, "too_close_to_tell": 3}, "mean_difference": -0.00333, "mean_absolute_difference_as_percent_of_the_mean_size": 1.7, "mean_absolute_difference_in_changes_between_members_as_percent_of_their_mean_size": null}, "HSE06-D3 against r²SCAN+rVV10": {"on_each_member's_sign": {"agree": 3, "disagree": 0}, "on_each_pair's_order": {"agree": 0, "disagree": 0, "too_close_to_tell": 3}, "mean_difference": -0.0767, "mean_absolute_difference_as_percent_of_the_mean_size": 39.7, "mean_absolute_difference_in_changes_between_members_as_percent_of_their_mean_size": null}, "ωB97M-V against r²SCAN+rVV10": {"on_each_member's_sign": {"agree": 3, "disagree": 0}, "on_each_pair's_order": {"agree": 0, "disagree": 0, "too_close_to_tell": 3}, "mean_difference": -0.0733, "mean_absolute_difference_as_percent_of_the_mean_size": 37.9, "mean_absolute_difference_in_changes_between_members_as_percent_of_their_mean_size": null}}}]}